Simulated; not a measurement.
{"series": "Pairs of an interstitial F with a defect on a site of Zr in monoclinic ZrO2, at the charge -1", "what_changes": "the partner", "about": "These values are gathered from the members' own records, and the series may have further members that aren't given here. A pair of members is compared in the methods that have both. The methods disagree on it if two put it in opposite orders, each by more than any stated margin, and it's otherwise too close to tell if one is within that margin. Signs are counted likewise. A percentage is null where the mean size is within the margin. Agreement between methods doesn't show that they're right.", "quantities": [{"quantity": "the relaxation volume with the Fermi level tied to the valence band's edge, in Å³", "methods_and_checks": ["Plane-wave PAW DFT, from supercells' stresses, with each method on its own lattice. Against measurements, and as a share of their mean size, HSE06 missed the volumes of 12 dopants in Si, Ge, GaAs and diamond by 20% on average, the pressure shifts of 16 levels in Si, Ge, GaAs and InP by 19%, and the traceless dipoles of 6 defects in Si and diamond by 26%, with every clear sign right. Most of those levels' shifts are largely the band's own. No other host was checked, and so no oxide or nitride."], "members": [{"member": "Ge on a site of Zr", "HSE06": -2.9, "DD-r²SCAN": -2.6, "r²SCAN": -2.2}, {"member": "Si on a site of Zr", "HSE06": 14.6, "DD-r²SCAN": 18.1, "r²SCAN": 18.2}, {"member": "Ti on a site of Zr", "HSE06": -3.4, "DD-r²SCAN": -2.7, "r²SCAN": -2.2}], "agreement": {"margin": 0.7, "all methods": {"on_each_member's_sign": {"agree": 3, "disagree": 0}, "on_each_pair's_order": {"agree": 2, "disagree": 0, "too_close_to_tell": 1}}, "DD-r²SCAN against HSE06": {"on_each_member's_sign": {"agree": 3, "disagree": 0}, "on_each_pair's_order": {"agree": 2, "disagree": 0, "too_close_to_tell": 1}, "mean_difference": 1.5, "mean_absolute_difference_as_percent_of_the_mean_size": 21.5, "mean_absolute_difference_in_changes_between_members_as_percent_of_their_mean_size": 17.8}, "r²SCAN against HSE06": {"on_each_member's_sign": {"agree": 3, "disagree": 0}, "on_each_pair's_order": {"agree": 2, "disagree": 0, "too_close_to_tell": 1}, "mean_difference": 1.83, "mean_absolute_difference_as_percent_of_the_mean_size": 26.3, "mean_absolute_difference_in_changes_between_members_as_percent_of_their_mean_size": 16.1}}}]}